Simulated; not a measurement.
{"material": "a (110) superlattice of perovskite SrTiO₃ and BaTiO₃, with 2 and 2 planes of cations in turn, stress-free", "wanted": "its energy against competing phases", "series": ["a (hkl) superlattice of perovskite SrTiO₃ and BaTiO₃, with 2 and 2 planes of cations in turn, stress-free: the layers' plane changes", "a (110) superlattice of perovskite SrTiO₃ and BaTiO₃, stress-free: the number of planes of each changes", "a (110) superlattice of perovskite SrTiO₃ and another oxide, with 2 and 2 planes of cations in turn, stress-free: that oxide changes"], "method": "Plane-wave PAW DFT in VASP 6.6.1 (a patched build, r10), at 0 K and without spin, in a neutral periodic cell, Sr₄Ba₄Ti₈O₂₄. It has a cutoff of 600 eV, mostly the GW potentials, a correction for Pulay stress, and 8 k-points, moved a quarter of a step off Γ. The learned potential PET-MAD searched for distortions from 34 shaken starts, and PBEsol relaxed its lowest 2 minima and went on from the lowest. Each functional relaxed the atoms and the lattice itself, and went on downhill wherever a vibration at Γ was unstable, alone or with a strain, whose stiffness was taken from the learned potential. So only distortions with this cell's period were tried. Each other phase has its own search and relaxations, in a cell and on a k-mesh of its own. HSE06's energies are for the r²SCAN+rVV10 structures, as PBEsol's on a fine k-mesh plus the hybrid's change from it on a coarse one.", "definitions": "A formula unit is that of the undoped host, SrTiO₃, with its share of any added or missing atoms. Energies have no zero-point or thermal part, and no surfaces. A cell's framework is the bonds of the cations on Ti's sites, up to 1.3 times each one's mean length. The cell counts as its phase while it keeps most of the ideal framework's bonds, gains few others, and keeps roughly its shape, so it may be tilted, distorted, or rebuilt around a dopant. Coordinations are Hoppe's effective ones. Other compounds of these elements, which weren't tried, may lie lower.", "known_errors": ["These energies have no check against measurements for such oxides.", "No superlattice has a check against measurements.", "In four cases, finer k-meshes moved these energies by up to 1.5 meV per formula unit (6% of that difference), and HSE06's by up to 4 meV (1% of that one).", "The learned potential slightly favours polar forms. Of the first 135 cells that were searched again from another seed, two ended lower, by 1 and 4 meV per formula unit. "], "a_formula_unit_could_split_into": {"perovskite SrTiO₃": 0.5, "perovskite BaTiO₃": 0.5}, "its energy over the compounds into which it could split, in meV per formula unit": {"r²SCAN+rVV10": 21.6, "PBEsol": 17.3, "LDA": 19.5, "HSE06": 21.6, "methods_agree_on_the_sign": "yes"}, "each_phase_in_r²SCAN+rVV10": {"perovskite": {"space_group": "Pc", "a_b_c_A": [3.955, 3.955, 3.943], "volume_per_formula_unit_A3": 61.67, "mean_bond_A_and_coordination": {"Sr": [2.763, 11.8], "Ba": [2.813, 11.9], "Ti": [1.954, 5.6]}, "framework's_bonds": {"ideal": 48, "lost": 0, "new": 0}, "largest_shift_from_an_ideal_site_A": 0.14, "HSE06_gap_eV": 3.61}, "perovskite SrTiO₃": {"space_group": "Cc", "a_b_c_A": [3.899, 3.899, 3.894], "volume_per_formula_unit_A3": 59.2, "mean_bond_A_and_coordination": {"Sr": [2.743, 11.7], "Ti": [1.949, 5.9]}, "framework's_bonds": {"ideal": 24, "lost": 0, "new": 0}, "largest_shift_from_an_ideal_site_A": 0.13, "HSE06_gap_eV": 3.49}, "perovskite BaTiO₃": {"space_group": "R3m", "a_b_c_A": [4.005, 4.005, 4.007], "volume_per_formula_unit_A3": 64.27, "mean_bond_A_and_coordination": {"Ba": [2.829, 11.9], "Ti": [1.952, 5.1]}, "framework's_bonds": {"ideal": 24, "lost": 0, "new": 0}, "largest_shift_from_an_ideal_site_A": 0.19, "HSE06_gap_eV": 3.87}}, "run_times": ["a search with the learned potential PET-MAD, 3 runs (20 to 40 atoms): 81 to 232 s each on 16 vCPUs (AMD EPYC).", "PBEsol relaxation in VASP, 3 runs (40 atoms): 264 to 529 s each on 32 vCPUs (AMD EPYC, Intel Xeon).", "PBEsol forces on displaced atoms in VASP, 4 runs (40 atoms): 2,161 to 2,524 s each on 32 vCPUs (AMD EPYC).", "r²SCAN+rVV10 relaxation in VASP (40 atoms): 1,699 s on 32 vCPUs (AMD EPYC).", "PBEsol permittivity and Born charges by perturbation theory in VASP, 2 runs (40 atoms): 2,716 to 3,395 s each on 32 vCPUs (AMD EPYC, Intel Xeon).", "r²SCAN+rVV10 forces on displaced atoms in VASP, 3 runs (40 atoms): 835 to 1,676 s each on 32 vCPUs (AMD EPYC, Intel Xeon).", "r²SCAN+rVV10 relaxation under constant forces in VASP, 4 runs (40 atoms): 1,271 to 1,917 s each on 32 vCPUs (AMD EPYC, Intel Xeon).", "r²SCAN+rVV10 levels on a fine mesh in VASP (40 atoms): 450 s on 32 vCPUs (Intel Xeon).", "PBEsol relaxation under constant forces in VASP (40 atoms): 804 s on 32 vCPUs (Intel Xeon).", "PBEsol levels on a fine mesh in VASP, 2 runs (40 atoms): 379 to 448 s each on 32 vCPUs (AMD EPYC).", "LDA relaxation in VASP (40 atoms): 511 s on 32 vCPUs (AMD EPYC).", "LDA forces on displaced atoms in VASP, 2 runs (40 atoms): 165 to 1,333 s each on 32 vCPUs (AMD EPYC, Intel Xeon).", "LDA permittivity and Born charges by perturbation theory in VASP (40 atoms): 1,840 s on 32 vCPUs (AMD EPYC).", "LDA relaxation under constant forces in VASP, 2 runs (40 atoms): 108 to 1,251 s each on 32 vCPUs (AMD EPYC, Intel Xeon).", "LDA levels on a fine mesh in VASP (40 atoms): 581 s on 32 vCPUs (Intel Xeon).", "HSE06 single point in VASP, 3 runs (20 to 40 atoms): 371 to 575 s each on 32 vCPUs (AMD EPYC, Intel Xeon).", "dielectric-dependent hybrid single point in VASP (40 atoms): 541 s on 32 vCPUs (Intel Xeon).", "PBEsol relaxation in VASP, 6 runs (20 atoms): 125 to 316 s each on 16 vCPUs (AMD EPYC, Intel Xeon).", "PBEsol forces on displaced atoms in VASP, 4 runs (20 atoms): 767 to 1,289 s each on 16 vCPUs (AMD EPYC).", "r²SCAN+rVV10 relaxation in VASP, 3 runs (20 atoms): 293 to 1,237 s each on 16 vCPUs (AMD EPYC).", "PBEsol permittivity and Born charges by perturbation theory in VASP, 2 runs (20 atoms): 1,120 to 1,308 s each on 16 vCPUs (AMD EPYC, Intel Xeon).", "r²SCAN+rVV10 forces on displaced atoms in VASP, 5 runs (20 atoms): 593 to 859 s each on 16 vCPUs (AMD EPYC).", "LDA relaxation in VASP, 2 runs (20 atoms): 174 to 856 s each on 16 vCPUs (AMD EPYC, Intel Xeon).", "LDA forces on displaced atoms in VASP, 3 runs (20 atoms): 135 to 547 s each on 16 vCPUs (AMD EPYC).", "PBEsol levels on a fine mesh in VASP, 2 runs (20 atoms): 176 to 291 s each on 16 vCPUs (AMD EPYC)."]}